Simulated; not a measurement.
{"formula": "CsLu2F7", "space_group": "Cmmm", "property": "Bader charges", "method": {"name": "r²SCAN, with Bader's analysis of the density", "program": "our DFT code", "known_error": "In our tests on over 100 crystals, our DFT code's and VASP's mean charges of an element differed by 0.01 e in the median, and by about 0.3 e at most, in perchlorates, where our DFT code's match a calculation with all the electrons."}, "notes": ["A Bader charge is not an oxidation state: in a salt it's usually smaller, and in an alloy it also counts how the atoms share the space.", "Our own script averages the atoms' charges, and gives any maximum of the density on a bond between two like atoms of a non-metal or metalloid to those atoms.", "The remaining notes are on the crystal's structure and ground state.", "r²SCAN puts Lu's filled 4f levels above fluorine's 2p band, so a fluoride's gap can be too narrow in r²SCAN. In our tests two Lu fluorides' gaps lay 1.2 to 1.3 eV under those with Y in place of Lu, against 0.2 to 0.3 in HSE06.", "The gap of a halide in r²SCAN is typically 25 to 35% too narrow, by our tests."], "values": {"mean_charges_e": {"Cs": 0.94, "Lu": 2.37, "F": -0.81}, "mean_basin_volumes_Å3": {"Cs": 34.3, "Lu": 11.5, "F": 15.7}}, "structure": {"cell": {"a": 6.869, "b": 11.384, "c": 4.311}, "sites": [["Cs", "2a", 0, 0, 0], ["Lu", "4j", 0, 0.3086, 0.5], ["F", "2c", 0.5, 0, 0.5], ["F", "4i", 0, 0.3011, 0], ["F", "8q", 0.1889, 0.1493, 0.5]], "relaxed_in": "r²SCAN", "starting_structure": "a guess, made by putting other elements into another crystal's structure, and relaxing or resizing it with learned potentials"}, "ground_state": {"method": "r²SCAN", "program": "our DFT code", "energy_above_hull_meV_per_atom": 0, "magnetic_order": "none"}, "run_times": {"this_property": ["Our DFT code, r²SCAN single point with Bader charges (10 atoms, 252 k-points): 30 s on 4 vCPUs (Intel Xeon)."]}}